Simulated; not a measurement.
{"reaction": "WOF4 + AlCl3 → WOClF3 + AlCl2F", "what": "Exchange of ligands in the gas: F on W changes places with Cl on the Al of AlCl3.", "about": "One reaction of two uncharged molecules in the gas. The first is a precursor for atomic layer or chemical vapour deposition, a fragment of one or the product of its earlier exchanges, and the other a co-reactant, etchant, by-product or radical that it may meet. Such reactions run where doses overlap, and are only analogues of those on a surface. The reaction was listed by rule, so the same pair may react faster in another way, and its molecules may never have been made. Each is taken as a monomer, though some, such as BH3 and many of Al's, dimerise. Formulas show which atoms are joined, and no multiple bonds.", "method": {"program": "PySCF 2.15.1, in Gaussian basis sets with density fitting. Elements beyond Kr have scalar-relativistic core potentials, and lighter ones no relativity.", "search": "The learned potential OrbMol-v2 searched each molecule's shapes, conformers and spins. It sought the path from random guesses with the bonds half made, and by drawing the free molecules together, and followed each saddle down on both sides. Isomers of one complex are taken to interconvert freely.", "structures": "The lowest few forms of each molecule and the lowest path's saddles were relaxed in ωB97X-D3(BJ), in def2-TZVP with def2-SVP on C and H. So were that path's intermediates, and the reactants' complex and the deepest one where the potential binds them by over 34 kJ/mol, in one whole spin. That functional also gave the harmonic vibrations (by finite differences), the dipoles, the Mayer bond orders and the Hirshfeld charges, whose free atoms are spherical, spin-restricted Hartree–Fock ones. A structure that is marked as repeated is ωB97X-V's instead, as are its vibrations.", "energies": "Single points on those structures in def2-TZVPD, with no counterpoise correction. ωB97M-V is the main method, and each molecule has the spin that is lowest in it. Open shells are unrestricted, and so is a singlet saddle, pair's complex or molecule with a partly filled d shell, where ωB97X-D3(BJ) finds that lower. Those states were tested for stability only in that functional, from which the others start. The d⁰ molecules of Cr, Ru and Os were tested too, unless a doubt says otherwise, but are taken as open shells only where all four functionals prefer that by 8 kJ/mol or more, since exact exchange favours it. Other singlet molecules are restricted and untested. r²SCAN has no exact exchange, and usually puts barriers too low. Spin–orbit coupling is left out, but for the levels of free O, OH and halogen atoms, which are from separate first-order PBE0 runs in our DFT code.", "CCSD(T)": "On restricted Hartree–Fock orbitals with a frozen core, in def2-TZVPP, plus MP2's change on going to def2-QZVPP. It isn't extrapolated to a complete basis. Transition metals' outer s and p shells, and the d shells of Ga to Br and In to I, are correlated in these valence bases with no counterpoise correction, which overbinds their saddles and complexes (by up to 26 kJ/mol, or 39%, in a few tests in MP2).", "thermal_terms": "Ideal gases at 1 bar, of rigid rotors with unscaled harmonic vibrations, each in one conformer. The entropy of modes under about 100 cm⁻¹ is damped by Grimme's formula. All the methods share these terms.", "rates": "Transition-state theory from the free reactants over each saddle, with Eckart's tunnelling. That is in series with their meeting, as hard spheres 5 Å across, and with the products' parting, by detailed balance with such a meeting (or for a single product, with its falling apart at kT/h). They're forward rates, in the limit of high pressure, with any complex in a steady state. An error of 10 kJ/mol changes one eightfold at 300 °C. The shared entropies' error can be tenfold too, and isn't in the spread."}, "known_errors": ["Against measurements on small molecules, ωB97M-V missed three of our five marks. Its reaction enthalpies are off by 7 kJ/mol on average (8%) in 27 cases with no transition metal, which passed, and by 20 (24%) in 14 with one, which missed. Its 16 rates of abstraction are off threefold on average, which passed. Its 12 other rates are off twentyfold, and their changes between like cases by 106%, which missed. The worst are its only two of transition metals: Ti(NMe2)4 with NH3 is ten million times too slow, for no known reason, and Fe(CO)4 with H2, which changes spin, 20,000 times too fast. Its 20 activation energies are off by 7 kJ/mol (42%), which missed. In that order CCSD(T), which lacks that Ti case, is off by 6%, 16%, elevenfold, eightfold and 21%. Four more cases have no calculated rate. Nearly all the rates are of silanes and germanes, and none is of Mo, W, Ru, Rh or Ir, nor of an exchange between centres, a silylation, an addition to an oxo or a transfer of O.", "In 47 random cases with a rate, most of them small, a separate search from other random starts gave one over ten times higher in 1 (2%), by 300,000 times, and over ten times lower in 2.", "DFT refines only the potential's lowest saddle for a stage, unless that fails. "], "molecules": {"WOF4": {"spin": "singlet", "reacting_bonds": ["W–F 1.85 Å, order 1.02"], "charges_e": ["W +1.01"], "dipole_D": 0.39, "symmetry_number": 4}, "AlCl3": {"spin": "singlet", "reacting_bonds": ["Al–Cl 2.07 Å, order 1.27"], "charges_e": ["Al +0.54"], "dipole_D": 0.0, "symmetry_number": 6}, "WOClF3": {"spin": "singlet", "reacting_bonds": ["W–Cl 2.27 Å, order 1.13"], "charges_e": ["W +0.92"], "dipole_D": 0.6, "symmetry_number": 1}, "AlCl2F": {"spin": "singlet", "reacting_bonds": ["Al–F 1.64 Å, order 1.15"], "charges_e": ["Al +0.64"], "dipole_D": 0.42, "symmetry_number": 2}}, "reaction_enthalpy_at_298_K_kJ_mol": {"ωB97M-V": 3.8, "PW6B95-D3(BJ)": -1.2, "PBE0-D3(BJ)": 1.6, "r²SCAN-D4": 2.2, "CCSD(T)": -2.6, "range": "6.4 kJ/mol, of values near zero", "signs": "differ"}, "of_which_zero_point_kJ_mol": -0.1, "reaction_entropy_at_298_K_J_mol_K": 20.0, "ωB97M-V_reaction_free_energy_at_1_bar_kJ_mol": {"100 °C": -3.6, "200 °C": -5.6, "300 °C": -7.6, "400 °C": -9.6}, "paths": [{"whole_spin": "singlet", "tries": 64, "path": "The lowest found. A lower one may exist.", "stages": [{"no_barrier": "On the potential the free reactants can fall together into an intermediate with both the old and the new bonds with no barrier. ωB97X-D3(BJ) single points at 15 places on that approach, from +0 to -132 kJ/mol over those molecules in their lowest spins, show none over 4 kJ/mol, though one between two of them wouldn't show, and that functional and basis tend to bind more than ωB97M-V does."}, {"no_barrier": "On the potential the free products can fall together into an intermediate with both the old and the new bonds with no barrier. ωB97X-D3(BJ) single points at 24 places on that approach, from +0 to -135 kJ/mol over those molecules in their lowest spins, show none over 4 kJ/mol, though one between two of them wouldn't show, and that functional and basis tend to bind more than ωB97M-V does."}], "lowest_complexes_found": [{"what": "an intermediate with both the old and the new bonds", "enthalpy_over_the_free_reactants_at_298_K_kJ_mol": {"ωB97M-V": -105.8, "PW6B95-D3(BJ)": -106.1, "PBE0-D3(BJ)": -100.3, "r²SCAN-D4": -104.7, "range": "5.8 kJ/mol, 6% of their mean size", "signs": "agree"}, "entropy_at_298_K_J_mol_K": -165.5, "parting": ["W–F 2.22 Å, order 0.27", "Al–Cl 2.29 Å, order 0.63"], "forming": ["W–Cl 2.46 Å, order 0.64", "Al–F 1.74 Å, order 0.75"], "charge_on_the_first_reactants_atoms_e": 0.0}, {"what": "the reactants' complex", "enthalpy_over_the_free_reactants_at_298_K_kJ_mol": {"ωB97M-V": -71.9, "PW6B95-D3(BJ)": -75.2, "PBE0-D3(BJ)": -73.0, "r²SCAN-D4": -83.6, "range": "11.7 kJ/mol, 15% of their mean size", "signs": "agree"}, "entropy_at_298_K_J_mol_K": -168.3, "parting": ["W–F 1.84 Å, order 1.09", "Al–Cl 2.26 Å, order 0.68"], "forming": ["W–Cl 2.52 Å, order 0.59", "Al–F 3.66 Å, order 0.00"], "other_bonds_between_the_two": ["O–Al 1.82 Å, order 0.71"], "charge_on_the_first_reactants_atoms_e": 0.0}]}], "rates": {"no_saddle": "The methods enter only by the reaction's free energy, so their agreement says nothing of the rate's error.", "°C": [100, 200, 300, 400], "log10_rate_constant_cm3_per_molecule_and_s": {"ωB97M-V": [-9.7, -9.7, -9.6, -9.6], "PW6B95-D3(BJ)": [-9.7, -9.6, -9.6, -9.5], "PBE0-D3(BJ)": [-9.7, -9.6, -9.6, -9.6], "r²SCAN-D4": [-9.7, -9.6, -9.6, -9.6], "CCSD(T)": [-9.6, -9.6, -9.6, -9.5], "range": [0.1, 0.1, 0.0, 0.1]}, "ωB97M-V_log10_chance_per_collision": [-0.1, -0.1, -0.1, -0.1], "ωB97M-V_limited_at_300_°C_by": "the reactants' meeting, so this is only a ceiling, and the need to line up can make the real rate far lower"}, "run_times": ["search over shapes, conformers and spins, with the learned potential OrbMol-v2, 4 runs (4 to 6 atoms): 13 to 18 s each on 4 vCPUs (AMD EPYC).", "ωB97X-D3(BJ) relaxations and vibrations, and single points in four functionals, in PySCF, 2 runs (6 atoms): 185 to 248 s each on 8 vCPUs (AMD EPYC).", "ωB97X-D3(BJ) relaxations and vibrations, and single points in four functionals, in PySCF, 2 runs (4 atoms): 68 to 91 s each on 4 vCPUs (AMD EPYC).", "search for a reaction's path, with the learned potential OrbMol-v2 (10 atoms): 334 s on 16 vCPUs (AMD EPYC).", "ωB97X-D3(BJ) single points along a path, in PySCF, 2 runs (10 atoms): 388 to 469 s each on 16 vCPUs (AMD EPYC).", "ωB97X-D3(BJ) relaxation of a complex, its vibrations, and single points in four functionals, in PySCF, 3 runs (10 atoms): 870 to 1,211 s each on 16 vCPUs (AMD EPYC, Intel Xeon).", "ωB97X-V relaxation of a complex, its vibrations, and single points in four functionals, in PySCF (10 atoms): 1,062 s on 32 vCPUs (AMD EPYC).", "CCSD(T) in a triple-zeta basis, and MP2 in that and a quadruple-zeta one, in PySCF, 2 runs (6 atoms): 486 to 803 s each on 8 vCPUs (AMD EPYC, Intel Xeon).", "CCSD(T) in a triple-zeta basis, and MP2 in that and a quadruple-zeta one, in PySCF, 2 runs (4 atoms): 62 to 81 s each on 4 vCPUs (AMD EPYC)."]}